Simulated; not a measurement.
{"formula": "SrAgSn2", "space_group": "Cmcm", "property": "orbital make-up of the electronic states", "method": {"name": "r²SCAN, with Löwdin's projections of the states", "program": "our DFT code", "known_error": "In our tests on 61 crystals, our DFT code and VASP agreed within 0.05 eV on a centre and 1 point on a share nine times in ten, but another choice of orbitals often changes a share by 10 to 60% of itself, and typically moves a centre by 0.1 eV, or by 0.3 for an early metal's d and 0.7 for a metal's p."}, "notes": ["Our DFT code projects the states on free atoms' orbitals, made orthogonal by Löwdin's method, and our own script averages over energy, so counts and shares are approximate.", "A shell's centre is the mean energy of the middle 80% of its filled states, over all its element's atoms, and its marks are the means around their 10% and 90% points. Its count includes its share of the bonds, so a formally empty shell has one too.", "Energies are from the Fermi level, and states are counted down to −12 eV, or −17 for Sn 5s and Sn 5p. A shell may have gaps between its marks, so its centre is a mean and needn't be a level. Weight in a distant band can pull a mark far out, and the centre too.", "Densities of states are of both spins, and are converged to about 5%, except beside narrow peaks and in dips. Those at the Fermi level are averaged over about 0.1 eV, so beside a steep edge they take in its tail.", "The rest of the states lies in shells that aren't named, such as most elements' outer s, or in no orbital, as between the atoms. Most metals' empty p shells aren't projected on, so their neighbours' counts and shares take in part of that weight.", "The empty d shell of Sr is projected on for the shares, and not for the counts.", "The d shell of Sr is wide enough to take in part of the neighbours' states, so its weight at the Fermi level can be too high.", "These states are calculated without spin–orbit coupling, which would split Sn 5p."], "values": {"filled_shells": {"Ag 4d": {"electrons_per_atom": 9.8, "centre_eV": -5.35, "lower_mark_eV": -6.0, "upper_mark_eV": -4.5}, "Sn 5s": {"electrons_per_atom": 1.6, "centre_eV": -7.47, "lower_mark_eV": -9.6, "upper_mark_eV": -2.7}, "Sn 5p": {"electrons_per_atom": 3.2, "centre_eV": -2.61, "lower_mark_eV": -6.5, "upper_mark_eV": -0.6}}, "states_at_the_fermi_level_per_eV_per_atom": 0.31, "mean_states_per_eV_per_atom_in_ranges_from_the_fermi_level": {"−1.5 to 0 eV": 0.45, "−0.3 to 0 eV": 0.3, "0 to 0.3 eV": 0.3, "0 to 1.5 eV": 0.32}, "shares_at_the_fermi_level_percent": {"Sn 5p": 57, "Sr 4d": 24, "Sn 5s": 9, "Ag 4d": 5, "the rest": 6}, "states_at_the_fermi_level_per_eV_per_atom_of_its_element": {"Sr 4d": 0.29, "Ag 4d": 0.058, "Sn 5s": 0.053, "Sn 5p": 0.35}}, "structure": {"cell": {"a": 4.721, "b": 20.673, "c": 4.575}, "sites": [["Sr", "4c", 0, 0.1048, 0.25], ["Ag", "4c", 0, 0.3303, 0.25], ["Sn", "4c", 0, 0.4605, 0.25], ["Sn", "4c", 0, 0.7515, 0.25]], "relaxed_in": "r²SCAN", "starting_structure": "a guess, made by putting other elements into another crystal's structure, and relaxing or resizing it with learned potentials"}, "ground_state": {"method": "r²SCAN", "program": "our DFT code", "energy_above_hull_meV_per_atom": 5, "magnetic_order": "none"}, "notes_on_the_results": {"notes": ["Within 1.5 eV of the Fermi level the density of states, per eV and atom and averaged over about 0.1 eV, is highest (0.63) at −1.40 eV. Within 1.5 eV of the Fermi level it is lowest (0.23) at +0.75 eV."]}, "run_times": {"this_property": ["Our DFT code, r²SCAN single point with density of states, 2 runs (8 atoms, 8×8×8 k-mesh, 14×14×14 k-mesh for the density of states): 39 to 43 s each on 16 vCPUs (AMD EPYC).", "Of these, the runs added for the analysis of the shells (methods run: r²SCAN) used 10 vCPU-minutes.", "Of these, the runs added for the analysis of the Fermi level (methods run: r²SCAN) used 11 vCPU-minutes.", "A calculation may also rest on runs that weren't added for it."]}}